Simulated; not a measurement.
{"material": "Fm-3m BaTe(100) on R-3m RbErO₂(0001)", "family": "junctions of semiconductors and insulators", "design": {"substrate": "RbErO2", "film": "BaTe", "fit": 1}, "method": "One abrupt interface between two stoichiometric slabs in vacuum, at 0 K, with the film strained to the substrate. Indices are on the axes of each space group's standard setting. Each crystal was relaxed beforehand in r²SCAN+rVV10 in VASP. The learned potential PET-MAD ranked its faces and endings, and with D3 chose the arrangement, and but for magnetic metals and some other magnets set the film's thinning and inner displacements and each slab's far face, which DFT holds as they are. r²SCAN+rVV10 in our DFT code (PAW, 480 eV, dipole correction) relaxed up to 6 Å on each side of the interface, and the same atoms of each slab alone, for up to three pairs of endings. The values are those of the pair with the highest work of separation less the cost of its two cuts, which is the potential's less what the bare slabs gain in DFT. Band edges are those of the unstrained bulk crystals in HSE06, plus any spin–orbit shift from r²SCAN in VASP, lined up by the atoms' potentials in each slab's middle, and followed to the interface along any field there.", "check_against_measurements": {"summary": "The valence offsets were compared with published measurements on 103 pairs, whatever face was measured, and the conduction offsets on 40, many of them derived from measured gaps. They were 0.91 and 0.93 eV off (root mean square). Half of the valence offsets were within 0.38 eV, but 19 missed by over 1 eV, and the worst by 3.9 eV. Sorted afterwards, those with a face that is said to be made neutral by a partly filled plane, or with a warning of a field, did no better than predicting no change, and those with a gap of over 6 eV were about 1.2 eV off. The work and the dipole are unchecked. About a fifth of the library was added after this comparison: most of its magnets, ordered alloys and semimetals, every crystal of over 24 atoms, and those with Pr, Nd or a noble gas.", "properties": {"valence offset": {"bar": "missed, with a mean error in a change of 0.92 eV, against a bar of 0.35 and 1.76 for predicting no change", "least_change_taken_as_resolved": "0.95 eV"}, "conduction offset": {"bar": "missed, with a mean error in a change of 0.70 eV, against a bar of 0.35 and 1.42 for predicting no change", "least_change_taken_as_resolved": "0.95 eV"}}}, "known_limit": "Where our DFT code holds a lanthanide's 4f shell in the core, it uses pslibrary's PAW files with an added f projector. That projector was set by agreement with VASP, so a repeat in VASP isn't wholly independent. Our DFT code often warns that a k-mesh, which is shifted off Γ, lacks the crystal's symmetry. For 107 bulk crystals with that warning, the HSE06 gaps were within 0.1 eV of VASP's. Its effect on the slabs is untested.", "warnings": ["The 4f electrons of Er are held in the core, as for a trivalent atom, by pslibrary's PAW files with an added f projector that was set by agreement with VASP.", "Nothing tests how far the two crystals would react in time, or whether this interface could be grown. Other faces, endings or oxygen contents can give very different values."], "caution": "Some of these results are doubtful; see the notes after them.", "substrate": {"formula": "RbErO2", "space_group": "R-3m", "lattice_lengths_A": [3.425, 3.425, 19.4], "face": "(0001)", "cells_in_the_ending": 2, "outer_planes_before_relaxing": "Rb, O₂ at 2.1 Å", "on_the_relaxed_bare_face": "each element's outermost atom lies at a depth of 0.0 Å for Rb, 1.8 Å for O and 2.9 Å for Er", "hse06_gap_eV": 5.09, "r2scan_rvv10_gap_without_spin_orbit_coupling_eV": 4.09, "spin_orbit_coupling_included": true, "bare_ionisation_energy_eV": 2.19, "bare_electron_affinity_eV": -2.9}, "film": {"formula": "BaTe", "space_group": "Fm-3m", "lattice_lengths_A": [7.02, 7.02, 7.02], "face": "(100)", "cells_in_the_ending": 1, "outer_planes_before_relaxing": "BaTe, BaTe at 3.5 Å", "on_the_relaxed_bare_face": "each element's outermost atom lies at a depth of 0.0 Å for Te and 0.1 Å for Ba", "note": "The lattice lengths are the unstrained crystal's, and the bare levels the strained film's.", "hse06_gap_eV": 2.04, "r2scan_rvv10_gap_without_spin_orbit_coupling_eV": 1.92, "spin_orbit_coupling_included": true, "bare_ionisation_energy_eV": 4.54, "bare_electron_affinity_eV": 2.49}, "fit": "5 cells of BaTe(100) on 12 of RbErO₂(0001), with [001] along [1-210], in 121.9 Å² and 204 atoms; the film is strained by +1.4% and −2.4% in the plane and +0.4% along its normal", "values": {"valence_offset_eV": -1.24, "conduction_offset_eV": -4.29, "work_of_separation_J_per_m2": 0.16, "shortest_distance_across_A": 3.83, "interface_dipole_eV": 1.1, "alignment": "staggered (type II), with the lower conduction edge in BaTe and the higher valence edge in RbErO₂"}, "standard_errors": {"valence_offset_eV": 0.2, "conduction_offset_eV": 0.2, "interface_dipole_eV": 0.2}, "definitions": {"valence_offset_eV": "The film's valence edge less the substrate's.", "conduction_offset_eV": "The film's conduction edge less the substrate's.", "work_of_separation_J_per_m2": "The energy to part the interface into two relaxed slabs, with the film still strained.", "shortest_distance_across_A": "The shortest distance between an atom of the substrate and one of the film.", "interface_dipole_eV": "How far joining raises the film's levels against the substrate's, from where a common vacuum level puts them.", "standard_errors": "Rough allowances for tied endings, a field in a slab, charge in r²SCAN's bands or a semimetal's gap on the k-mesh. They aren't statistical, and leave out the method's own error."}, "search": ["the learned potential PET-MAD, with D3's dispersion, relaxed 32 placings, and has a work of separation of 0.29 J/m² for this one", "RbErO₂(0001) is made neutral by a partly filled outer plane, and ends, before relaxing and in 2 cells of its face, in Rb, O₂ at 2.1 Å", "BaTe ends, before relaxing and in one cell of its face, in BaTe, BaTe at 3.5 Å", "the potential has no spin, and was given Y in place of Er"], "other_endings": [], "bonding": "shortest distance across 3.83 Å (Te–Rb, the film's atom first); contacts within 1.17 times their covalent radii and 0.7 Å of both atoms' shortest: Te–Rb 1.6 per nm² at 3.83–4.07 Å, Ba–Rb 4.9 per nm² at 4.18–4.76 Å", "structure": {"cell_A": [[-6.85, 0.0, 0.0], [3.425, -17.796, 0.0], [0.0, 0.0, 53.76]], "symbols": "Rb O O Er Er O O Rb Rb O O Er Er O O Rb Rb O O Er Er O O Rb Rb O O Er Er O O Rb Rb O O Er Er O O Rb Rb O O Er Er O O Rb Rb O O Er Er O O Rb Rb O O Er Er O O Rb Rb O O Er Er O O Rb Rb O O Er Er O O Rb Rb O O Er Er O O Rb Rb O O Er Er O O Rb Rb O O Er Er O O Rb Rb O O Er Er O O Rb Rb O O Er Er O O Rb Rb O O Er Er O O Rb Rb O O Er Er O O Rb Rb O O Er Er O O Rb Ba Te Ba Te Ba Te Ba Te Ba Te Ba Te Ba Te Ba Te Ba Te Ba Te Ba Te Ba Te Ba Te Ba Te Ba Te Ba Te Ba Te Ba Te Ba Te Ba Te Ba Te Ba Te Ba Te Ba Te Ba Te Ba Te Ba Te Ba Te Ba Te Ba Te", "substrate_atoms": 144, "positions_from_the_learned_potential_A": [[-1.84, -14.91, 6.66], [-3.38, -15.79, 8.62], [-0.07, -15.85, 8.51], [0.01, -13.84, 9.61], [-1.73, -16.81, 9.76], [-1.69, -14.81, 10.9], [-0.04, -0.02, 10.84], [0.0, -15.82, 12.95], [-3.42, -15.82, 12.95], [-1.71, -16.81, 15.05], [-0.0, -13.84, 15.05], [-3.42, -17.8, 16.18], [-1.71, -14.83, 16.18], [0.0, -15.82, 17.31], [-3.42, -15.82, 17.31], [0.0, -13.84, 19.41], [-1.71, -16.81, 19.41], [-1.75, -14.84, 21.43], [1.74, -14.81, 21.49], [-3.45, -15.82, 22.76], [0.0, -15.82, 22.6], [-0.05, -13.86, 23.72], [-1.66, -16.78, 23.82], [-1.56, -14.74, 25.73], [-3.55, -11.94, 6.66], [1.75, -12.82, 8.62], [-1.78, -12.89, 8.51], [-1.71, -10.87, 9.61], [-3.44, -13.85, 9.76], [-3.4, -11.85, 10.9], [1.67, -14.85, 10.84], [-1.71, -12.85, 12.95], [1.71, -12.85, 12.95], [-3.42, -13.84, 15.05], [-1.71, -10.88, 15.05], [1.71, -14.83, 16.18], [-3.42, -11.86, 16.18], [-1.71, -12.85, 17.31], [1.71, -12.85, 17.31], [-1.71, -10.88, 19.41], [-3.42, -13.84, 19.41], [-3.45, -11.88, 21.42], [0.04, -11.84, 21.48], [1.7, -12.86, 22.75], [-1.7, -12.85, 22.59], [-1.76, -10.9, 23.71], [-3.36, -13.8, 23.83], [-3.26, -11.74, 25.71], [1.58, -8.97, 6.66], [0.04, -9.86, 8.62], [-3.49, -9.92, 8.51], [-3.42, -7.9, 9.61], [1.7, -10.88, 9.76], [-5.12, -8.88, 10.9], [-0.04, -11.88, 10.84], [-3.42, -9.89, 12.95], [0.0, -9.89, 12.95], [1.71, -10.88, 15.05], [-3.42, -7.91, 15.05], [0.0, -11.86, 16.18], [-5.14, -8.9, 16.18], [-3.42, -9.89, 17.31], [0.0, -9.89, 17.31], [-3.42, -7.91, 19.41], [1.71, -10.88, 19.41], [1.69, -8.91, 21.41], [-1.68, -8.88, 21.47], [-0.01, -9.89, 22.73], [-3.41, -9.88, 22.57], [-3.47, -7.93, 23.7], [1.78, -10.83, 23.82], [-4.96, -8.78, 25.7], [-0.13, -6.01, 6.66], [-1.67, -6.89, 8.62], [-5.2, -6.96, 8.51], [-5.13, -4.94, 9.61], [-0.01, -7.91, 9.76], [0.02, -5.92, 10.9], [-1.75, -8.92, 10.84], [-5.14, -6.92, 12.95], [-1.71, -6.92, 12.95], [-0.0, -7.91, 15.05], [-5.14, -4.94, 15.05], [-1.71, -8.9, 16.18], [0.0, -5.93, 16.18], [-5.14, -6.92, 17.31], [-1.71, -6.92, 17.31], [-5.14, -4.94, 19.41], [0.0, -7.91, 19.41], [-0.03, -5.94, 21.41], [-3.39, -5.91, 21.45], [-1.72, -6.93, 22.72], [-5.13, -6.92, 22.56], [-5.18, -4.97, 23.69], [0.07, -7.87, 23.8], [0.13, -5.85, 25.66], [-3.55, -0.08, 6.66], [-5.1, -0.96, 8.62], [-1.78, -1.02, 8.51], [1.72, -16.8, 9.61], [-3.44, -1.98, 9.76], [0.02, -17.78, 10.9], [-5.18, -2.98, 10.84], [-1.71, -0.99, 12.95], [-5.14, -0.99, 12.95], [-3.42, -1.98, 15.05], [1.71, -16.81, 15.05], [-5.14, -2.97, 16.18], [0.0, -17.8, 16.18], [-1.71, -0.99, 17.31], [-5.14, -0.99, 17.31], [1.71, -16.81, 19.41], [-3.42, -1.98, 19.41], [-3.45, -0.01, 21.42], [-3.4, -17.77, 21.48], [-5.16, -1.0, 22.72], [-1.71, -0.98, 22.59], [1.65, -16.84, 23.74], [-3.38, -1.95, 23.8], [-3.42, -0.03, 25.72], [-1.84, -3.04, 6.66], [-3.38, -3.93, 8.62], [-0.07, -3.99, 8.51], [0.01, -1.97, 9.61], [-1.73, -4.95, 9.76], [-1.69, -2.95, 10.9], [-3.46, -5.95, 10.84], [0.0, -3.95, 12.95], [-3.42, -3.95, 12.95], [-1.71, -4.94, 15.05], [-0.0, -1.98, 15.05], [-3.42, -5.93, 16.18], [-1.71, -2.97, 16.18], [0.0, -3.95, 17.31], [-3.42, -3.95, 17.31], [0.0, -1.98, 19.41], [-1.71, -4.94, 19.41], [-1.74, -2.97, 21.42], [-5.11, -2.94, 21.46], [-3.44, -3.96, 22.71], [0.0, -3.95, 22.57], [-0.05, -2.01, 23.72], [-1.66, -4.9, 23.79], [-1.65, -2.93, 25.7], [-3.08, -2.26, 47.01], [0.34, -2.26, 47.1], [0.34, -2.26, 43.61], [-3.08, -2.26, 43.59], [-3.09, -2.26, 40.08], [0.34, -2.26, 40.08], [0.34, -2.26, 36.56], [-3.09, -2.26, 36.56], [-3.05, -2.26, 33.07], [0.38, -2.25, 33.02], [-6.41, -2.21, 29.67], [-2.98, -2.23, 29.34], [-3.08, -9.38, 47.01], [0.34, -9.38, 47.1], [0.34, -9.38, 43.61], [-3.08, -9.38, 43.59], [-3.09, -9.38, 40.08], [0.34, -9.38, 40.08], [0.34, -9.38, 36.56], [-3.09, -9.38, 36.56], [-3.12, -9.38, 33.07], [0.31, -9.38, 33.04], [0.25, -9.43, 29.69], [-3.18, -9.41, 29.32], [0.34, -5.82, 47.01], [-3.08, -5.82, 47.1], [-3.08, -5.82, 43.61], [0.34, -5.82, 43.59], [0.34, -5.82, 40.08], [-3.09, -5.82, 40.08], [-3.09, -5.82, 36.56], [0.34, -5.82, 36.56], [0.34, -5.82, 33.08], [-3.09, -5.82, 33.03], [-3.1, -5.83, 29.67], [0.33, -5.82, 29.41], [-3.08, -16.5, 47.01], [0.34, -16.5, 47.1], [0.34, -16.5, 43.61], [-3.08, -16.5, 43.59], [-3.09, -16.5, 40.08], [0.34, -16.5, 40.08], [0.34, -16.5, 36.56], [-3.09, -16.5, 36.56], [-3.04, -16.5, 33.08], [0.38, -16.5, 33.06], [0.44, -16.48, 29.74], [-2.97, -16.47, 29.38], [0.34, -12.94, 47.01], [-3.08, -12.94, 47.1], [-3.08, -12.94, 43.61], [0.34, -12.94, 43.59], [0.34, -12.94, 40.08], [-3.09, -12.94, 40.08], [-3.09, -12.94, 36.56], [0.34, -12.94, 36.56], [0.32, -12.94, 33.08], [-3.1, -12.93, 33.07], [-3.13, -12.96, 29.74], [0.29, -12.96, 29.37]], "relaxed_positions_A": [[-1.84, -14.91, 6.66], [-3.38, -15.79, 8.62], [-0.07, -15.85, 8.51], [0.01, -13.84, 9.61], [-1.73, -16.81, 9.76], [-1.69, -14.81, 10.9], [-0.04, -0.02, 10.84], [0.0, -15.82, 12.95], [-3.42, -15.82, 12.95], [-1.71, -16.81, 15.05], [0.0, -13.84, 15.05], [-3.42, -17.8, 16.18], [-1.71, -14.83, 16.18], [0.0, -15.82, 17.31], [-3.42, -15.82, 17.31], [0.0, -13.84, 19.41], [-1.71, -16.81, 19.41], [-1.74, -14.85, 21.49], [1.75, -14.81, 21.55], [-3.44, -15.83, 22.73], [0.01, -15.81, 22.59], [-0.05, -13.87, 23.7], [-1.65, -16.78, 23.81], [-1.59, -14.76, 25.63], [-3.55, -11.94, 6.66], [1.75, -12.82, 8.62], [-1.78, -12.89, 8.51], [-1.71, -10.87, 9.61], [-3.44, -13.85, 9.76], [-3.4, -11.85, 10.9], [1.67, -14.85, 10.84], [-1.71, -12.85, 12.95], [1.71, -12.85, 12.95], [-3.42, -13.84, 15.05], [-1.71, -10.88, 15.05], [1.71, -14.83, 16.18], [-3.42, -11.86, 16.18], [-1.71, -12.85, 17.31], [1.71, -12.85, 17.31], [-1.71, -10.88, 19.41], [-3.42, -13.84, 19.41], [-3.45, -11.88, 21.48], [0.04, -11.84, 21.54], [1.7, -12.86, 22.73], [-1.7, -12.85, 22.58], [-1.76, -10.9, 23.7], [-3.36, -13.8, 23.82], [-3.29, -11.76, 25.61], [1.58, -8.97, 6.66], [0.04, -9.86, 8.62], [-3.49, -9.92, 8.51], [-3.42, -7.9, 9.61], [1.7, -10.88, 9.76], [-5.12, -8.88, 10.9], [-0.04, -11.88, 10.84], [-3.42, -9.89, 12.95], [0.0, -9.89, 12.95], [1.71, -10.88, 15.05], [-3.42, -7.91, 15.05], [0.0, -11.86, 16.18], [-5.14, -8.9, 16.18], [-3.42, -9.89, 17.31], [0.0, -9.89, 17.31], [-3.42, -7.91, 19.41], [1.71, -10.88, 19.41], [1.69, -8.91, 21.48], [-1.67, -8.88, 21.53], [-0.01, -9.89, 22.72], [-3.41, -9.88, 22.57], [-3.47, -7.93, 23.69], [1.79, -10.83, 23.81], [-4.96, -8.8, 25.61], [-0.13, -6.01, 6.66], [-1.67, -6.89, 8.62], [-5.2, -6.96, 8.51], [-5.13, -4.94, 9.61], [-0.01, -7.91, 9.76], [0.02, -5.92, 10.9], [-1.75, -8.92, 10.84], [-5.14, -6.92, 12.95], [-1.71, -6.92, 12.95], [0.0, -7.91, 15.05], [-5.14, -4.94, 15.05], [-1.71, -8.9, 16.18], [0.0, -5.93, 16.18], [-5.14, -6.92, 17.31], [-1.71, -6.92, 17.31], [-5.14, -4.94, 19.41], [0.0, -7.91, 19.41], [-0.03, -5.95, 21.48], [-3.39, -5.91, 21.53], [-1.72, -6.93, 22.71], [-5.13, -6.91, 22.57], [-5.18, -4.97, 23.69], [0.07, -7.87, 23.8], [0.11, -5.87, 25.6], [-3.55, -0.08, 6.66], [-5.1, -0.96, 8.62], [-1.78, -1.02, 8.51], [1.72, -16.8, 9.61], [-3.44, -1.98, 9.76], [0.02, -17.78, 10.9], [-5.18, -2.98, 10.84], [-1.71, -0.99, 12.95], [-5.14, -0.99, 12.95], [-3.42, -1.98, 15.05], [1.71, -16.81, 15.05], [-5.14, -2.97, 16.18], [0.0, -17.8, 16.18], [-1.71, -0.99, 17.31], [-5.14, -0.99, 17.31], [1.71, -16.81, 19.41], [-3.42, -1.98, 19.41], [-3.45, -0.02, 21.48], [-3.4, -17.77, 21.54], [-5.16, -1.0, 22.71], [-1.71, -0.98, 22.58], [1.65, -16.84, 23.71], [-3.37, -1.95, 23.8], [-3.37, 0.01, 25.61], [-1.84, -3.04, 6.66], [-3.38, -3.93, 8.62], [-0.07, -3.99, 8.51], [0.01, -1.97, 9.61], [-1.73, -4.95, 9.76], [-1.69, -2.95, 10.9], [-3.46, -5.95, 10.84], [0.0, -3.95, 12.95], [-3.42, -3.95, 12.95], [-1.71, -4.94, 15.05], [0.0, -1.98, 15.05], [-3.42, -5.93, 16.18], [-1.71, -2.97, 16.18], [0.0, -3.95, 17.31], [-3.42, -3.95, 17.31], [0.0, -1.98, 19.41], [-1.71, -4.94, 19.41], [-1.74, -2.98, 21.48], [-5.11, -2.95, 21.53], [-3.44, -3.97, 22.7], [0.01, -3.95, 22.58], [-0.05, -2.01, 23.71], [-1.66, -4.91, 23.8], [-1.65, -2.93, 25.61], [-3.08, -2.26, 46.93], [0.35, -2.25, 47.02], [0.35, -2.25, 43.53], [-3.07, -2.26, 43.51], [-3.08, -2.26, 40.01], [0.35, -2.26, 40.01], [0.35, -2.26, 36.48], [-3.08, -2.26, 36.48], [-3.05, -2.26, 32.96], [0.37, -2.26, 32.95], [-6.43, -2.23, 29.52], [-3.01, -2.24, 29.38], [-3.08, -9.37, 46.93], [0.35, -9.37, 47.02], [0.35, -9.37, 43.53], [-3.07, -9.37, 43.51], [-3.08, -9.38, 40.01], [0.35, -9.38, 40.01], [0.35, -9.38, 36.48], [-3.08, -9.38, 36.48], [-3.11, -9.37, 32.96], [0.31, -9.38, 32.96], [0.26, -9.41, 29.55], [-3.16, -9.4, 29.38], [0.35, -5.82, 46.93], [-3.07, -5.81, 47.02], [-3.08, -5.81, 43.53], [0.35, -5.81, 43.51], [0.35, -5.82, 40.01], [-3.08, -5.82, 40.01], [-3.08, -5.82, 36.48], [0.35, -5.82, 36.48], [0.34, -5.82, 32.97], [-3.08, -5.82, 32.94], [-3.09, -5.82, 29.51], [0.33, -5.82, 29.42], [-3.08, -16.49, 46.93], [0.35, -16.49, 47.02], [0.35, -16.49, 43.53], [-3.07, -16.49, 43.51], [-3.08, -16.5, 40.01], [0.35, -16.5, 40.01], [0.35, -16.5, 36.48], [-3.08, -16.5, 36.48], [-3.05, -16.5, 32.98], [0.37, -16.5, 32.99], [0.41, -16.47, 29.6], [-3.01, -16.48, 29.41], [0.35, -12.93, 46.93], [-3.07, -12.93, 47.02], [-3.08, -12.93, 43.53], [0.35, -12.93, 43.51], [0.35, -12.94, 40.01], [-3.08, -12.94, 40.01], [-3.08, -12.94, 36.48], [0.35, -12.94, 36.48], [0.33, -12.93, 32.98], [-3.09, -12.93, 32.99], [-3.12, -12.95, 29.61], [0.31, -12.94, 29.43]], "largest_force_eV_per_A": 0.035}, "notes_on_the_results": {"warnings": ["Alone, the slab of RbErO₂ has states deep in its gap, as a face that isn't fully reconstructed does. Its bare levels, the dipole and the work may therefore be far from a real surface's, and so may the line-up where the crystals hardly bond.", "In r²SCAN's narrower gaps the two crystals' bands overlap, so charge that passes between them may make the offsets too small."]}, "run_times": ["structure search with the learned potential PET-MAD and D3 (204 atoms): 218 s on 16 vCPUs (AMD EPYC).", "r²SCAN+rVV10 potentials and edges of a bulk crystal in our DFT code, 2 runs (2 to 4 atoms): 5 to 9 s each on 16 vCPUs (AMD EPYC).", "HSE06 band edges of a bulk crystal in our DFT code (4 atoms): 30 s on 16 vCPUs (Intel Xeon).", "HSE06 band edges of a bulk crystal in our DFT code (2 atoms): 9 s on 16 vCPUs (AMD EPYC).", "r²SCAN+rVV10 relaxation of a slab in our DFT code, 3 runs (60 to 204 atoms): 56 to 2,977 s each on 16 vCPUs (Intel Xeon).", "r²SCAN+rVV10 single point of a slab in our DFT code, 3 runs (60 to 204 atoms): 60 to 997 s each on 16 vCPUs (AMD EPYC, Intel Xeon)."]}